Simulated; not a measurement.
{"formula": "HgSb2Se4", "space_group": "C2/m", "property": "Bader charges", "method": {"name": "r²SCAN+rVV10, with Bader's analysis of the density", "program": "our DFT code", "known_error": "In our tests on over 100 crystals, our DFT code's and VASP's mean charges of an element differed by 0.01 e in the median, and by about 0.3 e at most, in perchlorates, where our DFT code's match a calculation with all the electrons."}, "notes": ["Sites are numbered by element in the order of the structure's list, and are given only where an element's atoms differ by 0.05 e or more.", "A Bader charge is not an oxidation state: in a salt it's usually smaller, and in an alloy it also counts how the atoms share the space.", "Our own script averages the atoms' charges, and gives any maximum of the density on a bond between two like atoms of a non-metal or metalloid to those atoms.", "The values leave out spin–orbit coupling.", "The remaining notes are on the crystal's structure and ground state.", "Without spin–orbit coupling, a narrow gap in r²SCAN+rVV10 of a compound of Sb, Te, Hg or Tl can be too wide as well as too narrow."], "structure": {"cell": {"a": 14.881, "b": 4.094, "c": 14.392, "beta": 117.12}, "sites": [["Hg", "2a", 0, 0, 0], ["Hg", "2c", 0, 0, 0.5], ["Sb", "4i", 0.2321, 0, 0.3724], ["Sb", "4i", 0.3471, 0, 0.13], ["Se", "4i", 0.0043, 0, 0.8287], ["Se", "4i", 0.1548, 0, 0.6701], ["Se", "4i", 0.31, 0, 0.9342], ["Se", "4i", 0.3697, 0, 0.5685]], "relaxed_in": "r²SCAN+rVV10", "starting_structure": "a guess, made by putting other elements into another crystal's structure, and relaxing or resizing it with learned potentials"}, "values": {"mean_charges_e": {"Hg": 0.41, "Sb": 1.03, "Se": -0.62}, "charges_of_unlike_sites_e": {"Se1": -0.55, "Se2": -0.56, "Se3": -0.69, "Se4": -0.68}, "mean_basin_volumes_Å3": {"Hg": 25.1, "Sb": 24.1, "Se": 30.5}}, "ground_state": {"method": "r²SCAN+rVV10", "program": "our DFT code", "energy_above_hull_meV_per_atom": 1, "magnetic_order": "none"}, "run_times": {"this_property": ["Our DFT code, r²SCAN+rVV10 single point with Bader charges (14 atoms, 120 k-points): 24 s on 16 vCPUs (Intel Xeon)."]}}